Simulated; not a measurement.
{"material": "P-3m1 Ni₂In₃(10-10) on I-42d ZnSnAs₂(110)", "family": "metals on semiconductors and insulators", "design": {"substrate": "ZnSnAs2", "film": "Ni2In3", "fit": 1}, "method": "One abrupt interface between two stoichiometric slabs in vacuum, at 0 K, with the film strained to the substrate. Indices are on the axes of each space group's standard setting. Each crystal was relaxed beforehand in r²SCAN+rVV10 in VASP. The learned potential PET-MAD ranked its faces and endings, and with D3 chose the arrangement, and but for magnetic metals and some other magnets set the film's thinning and inner displacements and each slab's far face, which DFT holds as they are. r²SCAN+rVV10 in our DFT code (PAW, 480 eV, dipole correction) relaxed up to 6 Å on each side of the interface, and the same atoms of each slab alone, for up to three pairs of endings. The values are those of the pair with the highest work of separation less the cost of its two cuts, which is the potential's less what the bare slabs gain in DFT. Band edges are those of the unstrained bulk crystals in HSE06, plus any spin–orbit shift from r²SCAN in VASP, lined up by the atoms' potentials in each slab's middle, and followed to the interface along any field there.", "check_against_measurements": {"summary": "The barriers were compared with published measurements on 249 pairs, whatever face was measured and with a pair's two barriers related by its measured gap, and were 0.45 eV off for electrons and 0.53 for holes (root mean square), with the largest misses on wide gaps. Their differences between two substrates under one metal beat predicting none, though for electrons only narrowly without the gaps of over 5 eV, but those between two metals on one substrate didn't: they were 0.44 eV off against 0.38, though 70% of those measured at 0.2 eV or more had the right sign. The works were compared with those of 62 pairs, mostly from liquid drops on ceramics or glass and then raised by 28% (the median by which the solid metals' calculated surface energies exceed their liquids' measured surface tensions), and were 0.76 J/m² too high on average, most of all on nitrides, SiC and diamond, and their differences were worse than predicting none (1.04 against 0.54 J/m²). The dipole is unchecked. Where two metals' barriers were calculated to differ by 0.65 eV or more, the measured difference was typically a third of that, so a ranking of metals is the calculation's, and may not hold in real contacts. The 25 electron barriers that were calculated at 0.6 eV or less, with 1.5 eV or more for holes, were 0.5 eV too low on average. About a fifth of the library was added after this comparison: most of its magnets, ordered alloys and semimetals, every crystal of over 24 atoms, and those with Pr, Nd or a noble gas. Eleven electron barriers with those metals, seven of them Cr's, were then 0.77 eV off, or 0.43 without Cr on BN, which was 2.2 eV too low. Three more were stopped unfinished.", "properties": {"electron barrier": {"bar": "missed, with an error in a change of substrate of 0.63 eV, against a bar of 0.40 and 1.31 for predicting no change", "least_change_taken_as_resolved": "0.65 eV"}, "hole barrier": {"bar": "missed, with an error in a change of substrate of 0.80 eV, against a bar of 0.40 and 1.71 for predicting no change", "least_change_taken_as_resolved": "0.8 eV"}}, "failed": {"a barrier's change between two metals on one substrate": "an error of 0.44 eV, against a bar of 0.40 and 0.38 for predicting no change", "work of separation": "an error in a change of 1.04 J/m², against a bar of 0.45 and 0.54 for predicting no change"}}, "warnings": ["Nothing tests whether the two crystals would react, or whether this interface could be grown. Other faces, endings or oxygen contents can give very different values."], "caution": "Some of these results are doubtful; see the notes after them.", "substrate": {"formula": "ZnSnAs2", "space_group": "I-42d", "lattice_lengths_A": [5.851, 5.851, 11.709], "face": "(110)", "cells_in_the_ending": 1, "outer_planes_before_relaxing": "ZnSnAs₂, ZnSnAs₂ at 2.2 Å", "hse06_gap_eV": 0.64, "r2scan_rvv10_gap_without_spin_orbit_coupling_eV": 0.35, "spin_orbit_coupling_included": true, "bare_ionisation_energy_eV": 5.12, "bare_electron_affinity_eV": 4.48}, "film": {"formula": "Ni2In3", "space_group": "P-3m1", "lattice_lengths_A": [4.377, 4.377, 5.264], "face": "(10-10)", "cells_in_the_ending": 1, "outer_planes_before_relaxing": "NiIn, NiIn at 1.3 Å, In at 2.5 Å", "note": "The lattice lengths are the unstrained crystal's, and the bare levels the strained film's.", "bare_work_function_eV": 4.31}, "fit": "4 cells of Ni₂In₃(10-10) on 2 of ZnSnAs₂(110), with [1-213] along [1-11], in 96.9 Å² and 168 atoms; the film is strained by +4.9% and +0.2% in the plane and −1.6% along its normal", "values": {"electron_barrier_eV": 0.31, "hole_barrier_eV": 0.34, "work_of_separation_J_per_m2": 1.6, "shortest_distance_across_A": 2.31, "interface_dipole_eV": -0.47}, "standard_errors": {}, "definitions": {"electron_barrier_eV": "The substrate's conduction edge less the Fermi level.", "hole_barrier_eV": "The Fermi level less the substrate's valence edge.", "work_of_separation_J_per_m2": "The energy to part the interface into two relaxed slabs, with the film still strained.", "shortest_distance_across_A": "The shortest distance between an atom of the substrate and one of the film.", "interface_dipole_eV": "How far joining raises the film's levels against the substrate's, from where a common vacuum level puts them."}, "search": ["the learned potential PET-MAD, with D3's dispersion, relaxed 32 placings of 2 pairs of endings, and has a work of separation of 1.60 J/m² for this one", "ZnSnAs₂ ends, before relaxing and in one cell of its face, in ZnSnAs₂, ZnSnAs₂ at 2.2 Å", "Ni₂In₃ ends, before relaxing and in one cell of its face, in NiIn, NiIn at 1.3 Å, In at 2.5 Å"], "other_endings": ["in the same DFT with Ni₂In₃ ending in In, NiIn at 1.3 Å, NiIn at 2.5 Å, which ranks 0.53 J/m² behind: electron barrier 0.26 eV, hole barrier 0.39 eV, dipole −0.55 eV and work of separation 1.08 J/m² (its joined cell's furthest atom, of Zn, moved 0.77 Å; less sure, for charge in r²SCAN's own bands)"], "bonding": "shortest distance across 2.31 Å (Ni–As, the film's atom first); contacts within 1.17 times their covalent radii and 0.7 Å of both atoms' shortest: Ni–As 5.2 per nm² at 2.31–2.51 Å, Ni–Zn 4.1 per nm² at 2.42–2.72 Å, Ni–Sn 4.1 per nm² at 2.50–2.63 Å, In–As 4.1 per nm² at 2.59–3.03 Å, In–Zn 2.1 per nm² at 2.83–3.02 Å, In–Sn 2.1 per nm² at 3.14–3.19 Å", "structure": {"cell_A": [[7.169, 0.0, 0.0], [2.381, 13.514, 0.0], [0.0, 0.0, 50.4]], "symbols": "As Zn Sn As As Zn Sn As As Zn Sn As As Zn Sn As As Zn Sn As As Zn Sn As As Zn Sn As As Zn Sn As As Zn Sn As As Zn Sn As As Zn Sn As As Zn Sn As As Zn Sn As As Zn Sn As As Zn Sn As As Zn Sn As As Zn Sn As As Zn Sn As As Zn Sn As As Zn Sn As As Zn Sn As As Zn Sn As In Ni In Ni In In Ni In Ni In In Ni In Ni In In Ni In Ni In In Ni In Ni In In Ni In Ni In In Ni In Ni In In Ni In Ni In In Ni In Ni In In Ni In Ni In In Ni In Ni In In Ni In Ni In In Ni In Ni In In Ni In Ni In In Ni In Ni In In Ni In Ni In", "substrate_atoms": 88, "positions_from_the_learned_potential_A": [[4.86, 4.08, 7.1], [2.67, 3.09, 7.76], [2.76, 13.34, 7.72], [2.6, 0.79, 7.04], [1.25, 4.32, 9.28], [3.51, 0.04, 9.22], [5.98, 3.35, 9.35], [5.87, 0.74, 9.48], [2.34, 0.76, 11.31], [2.39, 13.5, 11.45], [2.39, 3.39, 11.43], [4.85, 4.29, 11.54], [6.03, 0.92, 13.4], [5.97, 3.38, 13.5], [3.58, 0.0, 13.5], [1.14, 4.14, 13.59], [4.72, 4.14, 15.47], [2.39, 3.38, 15.56], [0.0, 0.0, 15.56], [2.45, 0.92, 15.66], [1.25, 4.3, 17.53], [5.97, 13.51, 17.63], [5.97, 3.38, 17.63], [5.92, 0.77, 17.73], [2.33, 0.77, 19.6], [0.0, 0.0, 19.7], [2.39, 3.38, 19.7], [4.83, 4.3, 19.8], [6.03, 0.92, 21.67], [5.97, 3.38, 21.77], [3.58, 0.0, 21.77], [1.14, 4.14, 21.87], [4.72, 4.14, 23.67], [2.43, 3.35, 23.76], [2.42, 13.51, 23.84], [2.49, 0.91, 23.94], [1.3, 4.3, 25.67], [1.22, 6.71, 26.02], [6.06, 3.31, 25.74], [6.06, 0.71, 26.09], [3.28, 1.15, 27.93], [6.61, 0.04, 28.5], [2.42, 3.64, 27.95], [4.97, 4.45, 27.8], [2.46, 10.83, 7.1], [7.45, 9.85, 7.76], [5.15, 6.59, 7.72], [7.38, 7.55, 7.04], [6.02, 11.08, 9.28], [8.28, 6.8, 9.22], [3.59, 10.11, 9.35], [3.48, 7.49, 9.48], [7.12, 7.52, 11.31], [4.78, 6.75, 11.45], [7.17, 10.14, 11.43], [2.46, 11.05, 11.54], [3.64, 7.68, 13.4], [3.58, 10.14, 13.5], [1.19, 6.76, 13.5], [5.91, 10.9, 13.59], [2.33, 10.9, 15.47], [7.16, 10.14, 15.56], [4.77, 6.76, 15.56], [7.22, 7.68, 15.66], [6.02, 11.06, 17.53], [1.19, 6.76, 17.63], [3.58, 10.14, 17.63], [3.52, 7.52, 17.73], [7.11, 7.52, 19.6], [4.77, 6.76, 19.7], [7.16, 10.14, 19.7], [2.44, 11.06, 19.8], [3.64, 7.68, 21.67], [3.58, 10.14, 21.77], [1.19, 6.76, 21.77], [5.91, 10.9, 21.87], [2.15, 10.92, 23.58], [7.02, 10.12, 23.96], [4.78, 6.74, 23.83], [7.22, 7.67, 24.03], [5.91, 11.04, 26.05], [6.08, 13.46, 25.83], [3.43, 10.23, 25.7], [3.54, 7.59, 25.97], [7.64, 6.87, 28.57], [5.16, 6.95, 27.68], [5.0, 10.22, 28.51], [8.98, 11.11, 27.64], [3.73, 3.76, 43.36], [3.82, 12.53, 42.14], [3.54, 0.73, 42.21], [2.98, 3.14, 40.84], [0.89, 1.46, 40.86], [5.03, 1.9, 39.65], [7.15, 0.72, 38.43], [2.1, 2.42, 38.36], [1.48, 4.82, 37.16], [6.53, 3.1, 37.2], [3.56, 3.6, 35.93], [3.85, 12.52, 34.71], [3.58, 0.72, 34.67], [2.95, 3.1, 33.45], [0.85, 1.39, 33.46], [2.03, 5.3, 32.28], [7.11, 0.71, 30.86], [2.06, 2.49, 30.95], [1.36, 4.93, 29.8], [6.46, 3.11, 29.68], [6.72, 0.38, 43.36], [6.81, 9.15, 42.14], [8.91, 10.86, 42.21], [8.36, 13.28, 40.84], [6.26, 11.59, 40.86], [3.23, 12.03, 39.65], [5.35, 10.85, 38.43], [7.47, 12.56, 38.36], [4.46, 1.44, 37.16], [4.74, 13.24, 37.2], [6.55, 0.22, 35.93], [6.84, 9.14, 34.71], [8.95, 10.86, 34.67], [8.35, 13.25, 33.42], [6.23, 11.56, 33.48], [5.04, 1.9, 32.2], [5.44, 10.86, 30.92], [7.55, 12.44, 30.93], [4.71, 1.2, 29.73], [4.66, 13.24, 29.85], [4.92, 10.52, 43.36], [2.63, 5.77, 42.14], [4.73, 7.48, 42.21], [4.18, 9.9, 40.84], [2.08, 8.21, 40.86], [6.22, 8.66, 39.65], [8.34, 7.47, 38.43], [3.29, 9.18, 38.36], [2.67, 11.58, 37.16], [7.73, 9.86, 37.2], [4.75, 10.36, 35.93], [2.66, 5.77, 34.71], [4.77, 7.48, 34.67], [4.19, 9.87, 33.44], [2.04, 8.16, 33.49], [3.25, 12.02, 32.21], [8.34, 7.41, 30.82], [3.37, 9.12, 31.04], [2.93, 11.39, 29.65], [7.92, 9.7, 29.67], [7.91, 7.14, 43.36], [5.62, 2.39, 42.14], [7.72, 4.1, 42.21], [7.16, 6.52, 40.84], [5.07, 4.84, 40.86], [2.04, 5.28, 39.65], [4.16, 4.1, 38.43], [6.28, 5.8, 38.36], [5.65, 8.2, 37.16], [3.55, 6.48, 37.2], [7.74, 6.98, 35.93], [5.65, 2.39, 34.71], [7.76, 4.1, 34.67], [7.14, 6.52, 33.46], [5.02, 4.78, 33.54], [6.31, 8.68, 32.21], [4.12, 4.12, 31.11], [6.28, 5.73, 31.07], [5.79, 8.1, 29.7], [3.56, 6.43, 29.92]], "relaxed_positions_A": [[4.86, 4.08, 7.1], [2.67, 3.09, 7.76], [2.76, 13.34, 7.72], [2.6, 0.79, 7.04], [1.25, 4.32, 9.28], [3.51, 0.04, 9.22], [5.98, 3.35, 9.35], [5.87, 0.74, 9.48], [2.34, 0.76, 11.31], [2.39, 13.5, 11.45], [2.39, 3.39, 11.43], [4.85, 4.29, 11.54], [6.03, 0.92, 13.4], [5.97, 3.38, 13.5], [3.58, 0.0, 13.5], [1.14, 4.14, 13.59], [4.72, 4.14, 15.47], [2.39, 3.38, 15.56], [0.0, 0.0, 15.56], [2.45, 0.92, 15.66], [1.25, 4.3, 17.53], [5.97, 13.51, 17.63], [5.97, 3.38, 17.63], [5.92, 0.77, 17.73], [2.33, 0.77, 19.6], [0.0, 0.0, 19.7], [2.39, 3.38, 19.7], [4.83, 4.3, 19.8], [6.03, 0.92, 21.67], [5.97, 3.38, 21.77], [3.58, 0.0, 21.77], [1.14, 4.14, 21.87], [4.73, 4.14, 23.67], [2.44, 3.34, 23.76], [2.42, 13.5, 23.83], [2.49, 0.9, 23.94], [1.3, 4.3, 25.66], [1.2, 6.71, 26.03], [6.06, 3.31, 25.73], [6.06, 0.7, 26.07], [3.29, 1.16, 27.94], [6.62, 0.06, 28.51], [2.39, 3.64, 27.95], [4.93, 4.43, 27.77], [2.46, 10.83, 7.1], [7.45, 9.85, 7.76], [5.15, 6.59, 7.72], [7.38, 7.55, 7.04], [6.02, 11.08, 9.28], [8.28, 6.8, 9.22], [3.59, 10.11, 9.35], [3.48, 7.49, 9.48], [7.12, 7.52, 11.31], [4.78, 6.75, 11.45], [7.17, 10.14, 11.43], [2.46, 11.05, 11.54], [3.64, 7.68, 13.4], [3.58, 10.14, 13.5], [1.19, 6.76, 13.5], [5.91, 10.9, 13.59], [2.33, 10.9, 15.47], [7.16, 10.14, 15.56], [4.77, 6.76, 15.56], [7.22, 7.68, 15.66], [6.02, 11.06, 17.53], [1.19, 6.76, 17.63], [3.58, 10.14, 17.63], [3.52, 7.52, 17.73], [7.11, 7.52, 19.6], [4.77, 6.76, 19.7], [7.16, 10.14, 19.7], [2.44, 11.06, 19.8], [3.64, 7.68, 21.67], [3.58, 10.14, 21.77], [1.19, 6.76, 21.77], [5.91, 10.9, 21.87], [2.14, 10.92, 23.58], [7.0, 10.11, 23.96], [4.77, 6.74, 23.83], [7.22, 7.67, 24.02], [5.85, 11.01, 26.04], [6.06, 13.44, 25.85], [3.39, 10.21, 25.7], [3.54, 7.58, 25.99], [7.64, 6.87, 28.58], [5.19, 6.93, 27.68], [5.04, 10.24, 28.54], [8.96, 11.1, 27.62], [3.74, 3.76, 43.36], [3.83, 12.53, 42.14], [3.55, 0.73, 42.22], [3.0, 3.15, 40.85], [0.9, 1.46, 40.87], [5.04, 1.9, 39.66], [7.16, 0.72, 38.43], [2.11, 2.42, 38.37], [1.49, 4.82, 37.16], [6.55, 3.11, 37.21], [3.57, 3.61, 35.94], [3.86, 12.53, 34.72], [3.59, 0.73, 34.67], [2.96, 3.11, 33.45], [0.86, 1.4, 33.46], [2.02, 5.3, 32.28], [7.12, 0.76, 30.86], [2.07, 2.48, 30.95], [1.34, 4.94, 29.8], [6.45, 3.15, 29.68], [6.73, 0.38, 43.36], [6.82, 9.15, 42.14], [8.92, 10.86, 42.22], [8.37, 13.28, 40.85], [6.27, 11.6, 40.87], [3.24, 12.04, 39.66], [5.36, 10.86, 38.43], [7.48, 12.56, 38.37], [4.48, 1.44, 37.16], [4.75, 13.24, 37.21], [6.56, 0.23, 35.94], [6.85, 9.15, 34.72], [8.96, 10.86, 34.67], [8.35, 13.27, 33.41], [6.24, 11.57, 33.49], [5.06, 1.92, 32.21], [5.43, 10.9, 30.97], [7.59, 12.43, 30.92], [4.72, 1.21, 29.75], [4.65, 13.23, 29.84], [4.93, 10.52, 43.36], [2.64, 5.77, 42.14], [4.74, 7.49, 42.22], [4.19, 9.9, 40.85], [2.09, 8.22, 40.87], [6.23, 8.66, 39.66], [8.35, 7.48, 38.43], [3.3, 9.18, 38.37], [2.68, 11.58, 37.16], [7.74, 9.86, 37.21], [4.76, 10.36, 35.94], [2.67, 5.77, 34.72], [4.78, 7.48, 34.67], [4.21, 9.88, 33.44], [2.06, 8.17, 33.5], [3.24, 12.03, 32.2], [8.33, 7.4, 30.83], [3.38, 9.12, 31.03], [2.92, 11.36, 29.64], [7.93, 9.68, 29.65], [7.92, 7.14, 43.36], [5.63, 2.39, 42.14], [7.73, 4.11, 42.22], [7.18, 6.52, 40.85], [5.08, 4.84, 40.87], [2.05, 5.28, 39.66], [4.17, 4.1, 38.43], [6.29, 5.8, 38.37], [5.67, 8.2, 37.16], [3.56, 6.48, 37.21], [7.75, 6.99, 35.94], [5.66, 2.39, 34.72], [7.77, 4.1, 34.67], [7.15, 6.54, 33.47], [5.03, 4.79, 33.56], [6.31, 8.7, 32.21], [4.11, 4.12, 31.13], [6.26, 5.73, 31.09], [5.78, 8.09, 29.72], [3.55, 6.42, 29.94]], "largest_force_eV_per_A": 0.036}, "notes_on_the_results": {"known_limit": "The crystals have begun to react or mix, which the values include, where atoms have lost at least half of their shortest bonds to their own crystal and are bonded to the other: 1 Sn of ZnSnAs₂ (from As to Ni). Against measurements of liquid metals on crystals with a gap, this method's works of separation did worse than predicting no change. They are those of ideal, clean faces, and can be many times the measured ones, above all on diamond, SiC and nitrides. Our DFT code often warns that a k-mesh, which is shifted off Γ, lacks the crystal's symmetry. For 107 bulk crystals with that warning, the HSE06 gaps were within 0.1 eV of VASP's. Its effect on the slabs is untested.", "warnings": ["The joined cell has rearranged, moving an atom of Sn in ZnSnAs₂ by 2.2 Å, and another search could end elsewhere."]}, "run_times": ["structure search with the learned potential PET-MAD and D3 (168 atoms): 362 s on 16 vCPUs (AMD EPYC).", "r²SCAN+rVV10 potentials and edges of a bulk crystal in our DFT code (8 atoms): 6 s on 16 vCPUs (AMD EPYC).", "HSE06 band edges of a bulk crystal in our DFT code (8 atoms): 9 s on 16 vCPUs (AMD EPYC).", "r²SCAN+rVV10 relaxation of a slab in our DFT code, 5 runs (80 to 168 atoms): 127 to 582 s each on 16 vCPUs (AMD EPYC, Intel Xeon).", "r²SCAN+rVV10 single point of a slab in our DFT code, 2 runs (168 atoms): 418 to 615 s each on 60 vCPUs (AMD EPYC, Intel Xeon).", "r²SCAN+rVV10 single point of a slab in our DFT code, 3 runs (80 to 88 atoms): 166 to 395 s each on 16 vCPUs (AMD EPYC, Intel Xeon)."]}